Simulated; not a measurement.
{"material": "amorphous Si₁₃Ga₈Se₅₀.₆Te₂₈.₄", "family": "chalcogenide glasses", "design": {"Ge": 0, "As": 0, "Sb": 0, "Si": 13, "Ga": 8, "chalcogens": {"Se": 64, "Te": 36}}, "nominal_atomic_percent": {"Si": 13, "Ga": 8, "Se": 50.56, "Te": 28.44}, "method": "One small cell of this glass, which a learned potential quenched from the melt. r²SCAN-D3 in the DFT code relaxed the atoms without spin, in a cell whose volume the potential had set, and HSE06 was run on the result. A gap lies between a cell's highest filled and lowest empty levels at Γ. The gap without tail states leaves about four orbitals per hundred atoms out of each band. The formation energy is from the elements' crystals, with no correction. The quench is many orders of magnitude faster than any real melt's, and the glass has no hydrogen or pores, so a deposited film may be denser or lighter. This composition may crystallise or unmix when it is really melted. In tests r²SCAN-D3 lowered the potential's resting cells by 20 to 75 meV/atom, so the potential's structures are approximate.", "check_against_measurements": "None of these values has been checked against measurements.", "atoms_in_the_cell": {"Ga": 6, "Se": 39, "Si": 10, "Te": 22}, "shows_crystalline_order": false, "formation_energy_ev_per_atom": -0.206, "r2scan_gap_ev": 0.09, "r2scan_gap_without_tail_states_ev": 0.983, "hse06_gap_ev": 0.179, "hse06_gap_without_tail_states_ev": 1.328, "relaxation": {"converged": true, "steps": 18, "energy_change_ev": -2.68, "largest_force_left_ev_per_angstrom": 0.05}, "structure_from_the_learned_potential": {"cubic_cell_side_angstrom": 13.589, "positions_angstrom": {"Ga": [[1.531, 10.388, 2.47], [3.548, 2.485, 6.017], [2.157, 7.517, 4.394], [9.814, 13.101, 7.228], [7.027, 9.314, 9.348], [8.991, 6.921, 2.523]], "Se": [[1.295, 7.216, 12.325], [11.214, 12.281, 10.452], [3.099, 9.194, 1.062], [13.234, 0.332, 13.482], [4.571, 7.361, 4.387], [8.937, 6.494, 8.103], [10.689, 2.688, 12.163], [5.053, 8.654, 10.656], [9.71, 8.85, 3.864], [6.635, 2.069, 3.65], [7.989, 3.934, 0.719], [4.849, 6.205, 0.166], [13.186, 9.489, 1.331], [8.189, 0.141, 0.09], [7.231, 5.514, 11.067], [9.734, 10.672, 7.378], [10.376, 2.872, 4.339], [12.396, 9.145, 9.476], [1.725, 2.954, 7.531], [0.372, 3.905, 13.551], [8.926, 9.232, 10.813], [3.823, 3.076, 11.349], [6.333, 11.559, 8.763], [11.262, 6.604, 13.192], [1.206, 6.299, 2.474], [7.263, 7.993, 7.337], [4.861, 0.677, 6.865], [3.262, 5.702, 9.425], [8.053, 7.715, 0.437], [4.603, 4.662, 6.14], [12.967, 5.336, 10.104], [1.194, 6.46, 6.429], [2.154, 12.652, 2.087], [1.483, 9.796, 4.749], [7.509, 5.721, 4.033], [0.42, 1.703, 10.387], [8.561, 13.237, 5.17], [8.72, 0.936, 8.855], [0.124, 11.988, 7.502]], "Si": [[1.202, 7.943, 0.906], [10.413, 10.324, 9.508], [6.782, 4.11, 2.654], [8.427, 1.894, 5.095], [13.114, 11.315, 9.612], [12.925, 2.261, 12.328], [2.688, 4.988, 7.314], [7.064, 5.806, 13.335], [13.187, 5.698, 12.363], [1.267, 0.195, 11.878]], "Te": [[12.279, 0.487, 6.988], [0.84, 0.136, 3.978], [3.64, 12.257, 5.88], [5.688, 10.923, 12.92], [10.758, 4.078, 9.981], [3.478, 8.161, 8.736], [6.922, 12.606, 11.078], [1.585, 11.411, 11.082], [6.374, 12.55, 1.472], [5.866, 10.61, 5.881], [11.181, 5.597, 1.932], [11.408, 3.824, 6.56], [2.42, 2.397, 3.674], [9.947, 1.125, 1.775], [3.546, 0.925, 12.733], [7.793, 2.794, 7.39], [11.29, 12.472, 2.683], [10.693, 6.49, 6.268], [4.383, 4.359, 1.877], [5.411, 9.52, 3.355], [9.405, 10.571, 2.026], [6.336, 3.089, 10.932]]}}, "structure_relaxed_by_dft": {"cubic_cell_side_angstrom": 13.589, "positions_angstrom": {"Ga": [[1.791, 10.464, 2.048], [2.84, 2.594, 5.982], [2.186, 7.777, 4.324], [10.084, 13.045, 7.122], [7.371, 9.471, 9.326], [8.813, 6.829, 2.498]], "Se": [[1.144, 6.996, 12.385], [11.384, 12.474, 10.352], [3.223, 8.829, 0.95], [13.251, 0.206, 13.567], [4.627, 7.396, 4.191], [9.547, 6.932, 8.349], [10.592, 2.537, 11.964], [5.479, 8.572, 10.839], [9.473, 8.959, 3.532], [6.52, 2.083, 3.981], [7.547, 3.651, 1.0], [4.309, 5.278, 0.222], [13.316, 9.652, 1.075], [8.647, 13.496, 13.555], [6.901, 5.216, 11.297], [9.875, 10.681, 7.404], [10.393, 2.755, 4.497], [12.7, 9.359, 9.443], [1.408, 3.528, 7.678], [0.091, 3.807, 13.569], [9.152, 9.521, 10.912], [3.897, 2.55, 10.895], [6.232, 11.537, 8.805], [11.008, 6.506, 13.166], [0.995, 6.426, 2.685], [7.369, 7.665, 7.749], [3.958, 0.673, 7.0], [3.391, 5.965, 9.426], [7.316, 7.458, 0.706], [4.378, 4.506, 5.983], [12.617, 5.425, 10.094], [1.637, 7.243, 6.645], [2.534, 12.715, 1.817], [1.671, 10.11, 4.432], [7.801, 5.637, 4.35], [0.458, 1.651, 10.499], [8.628, 13.193, 5.21], [9.17, 0.995, 8.852], [0.655, 12.578, 7.789]], "Si": [[1.133, 7.885, 0.894], [10.672, 10.439, 9.513], [6.747, 4.147, 3.065], [8.406, 1.837, 5.297], [13.345, 11.547, 9.638], [12.792, 2.086, 12.37], [2.703, 5.341, 7.339], [6.603, 5.447, 13.539], [12.936, 5.579, 12.326], [1.367, 0.199, 12.037]], "Te": [[12.515, 0.443, 6.554], [0.862, 13.45, 3.757], [3.769, 12.517, 5.206], [5.163, 10.498, 12.472], [10.951, 3.36, 9.549], [3.727, 8.427, 8.784], [6.487, 12.584, 11.092], [1.805, 11.505, 11.106], [7.042, 12.272, 1.516], [5.999, 10.913, 5.748], [10.897, 5.405, 1.856], [11.696, 4.24, 6.23], [1.701, 2.455, 3.616], [10.171, 1.004, 1.77], [3.413, 1.23, 13.108], [7.585, 2.545, 7.554], [11.326, 12.241, 2.637], [10.958, 6.864, 6.249], [4.227, 4.836, 2.713], [5.445, 9.69, 3.372], [9.353, 10.512, 1.567], [6.411, 2.693, 11.027]]}}, "run_times": ["a learned potential's quench at 0.5 K/ps in LAMMPS, 4 melts to a run, 4 runs (400 to 401 atoms): 8,144 to 8,285 s each on 4 vCPUs (AMD EPYC).", "a learned potential's quench of 6 small cells in LAMMPS (77 atoms): 256 s on 4 vCPUs (AMD EPYC).", "r²SCAN-D3 relaxation, 6 runs (77 atoms): 196 to 443 s each on 16 vCPUs (AMD EPYC).", "r²SCAN-D3 single point, 6 runs (77 atoms): 10 to 34 s each on 16 vCPUs (AMD EPYC, Intel Xeon).", "HSE06 single point, 6 runs (77 atoms): 30 to 48 s each on 16 vCPUs (AMD EPYC)."]}